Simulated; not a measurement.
{"reaction": "Rh(EtCp)(CO) + H2O → RhH(EtCp)(OH)(CO)", "what": "Oxidative addition in the gas: the metal inserts into the O–H bond of H2O.", "abbreviations": {"EtCp": "ethylcyclopentadienyl, C7H9"}, "about": "One reaction of two uncharged molecules in the gas. The first is a precursor for atomic layer or chemical vapour deposition, a fragment of one or the product of its earlier exchanges, and the other a co-reactant, etchant, by-product or radical that it may meet. Such reactions run where doses overlap, and are only analogues of those on a surface. The reaction was listed by rule, so the same pair may react faster in another way, and its molecules may never have been made. Each is taken as a monomer, though some, such as BH3 and many of Al's, dimerise. Formulas show which atoms are joined, and no multiple bonds.", "method": {"program": "PySCF 2.15.1, in Gaussian basis sets with density fitting. Elements beyond Kr have scalar-relativistic core potentials, and lighter ones no relativity.", "search": "The learned potential OrbMol-v2 searched each molecule's shapes, conformers and spins. It sought the path from random guesses with the bonds half made, and by drawing the free molecules together, and followed each saddle down on both sides. Isomers of one complex are taken to interconvert freely.", "structures": "The lowest few forms of each molecule and the lowest path's saddles were relaxed in ωB97X-D3(BJ), in def2-TZVP with def2-SVP on C and H. So were that path's intermediates, and the reactants' complex and the deepest one where the potential binds them by over 34 kJ/mol, in one whole spin. That functional also gave the harmonic vibrations (by finite differences), the dipoles, the Mayer bond orders and the Hirshfeld charges, whose free atoms are spherical, spin-restricted Hartree–Fock ones.", "energies": "Single points on those structures in def2-TZVPD, with no counterpoise correction. ωB97M-V is the main method, and each molecule has the spin that is lowest in it. Open shells are unrestricted, and so is a singlet saddle, pair's complex or molecule with a partly filled d shell, where ωB97X-D3(BJ) finds that lower. Those states were tested for stability only in that functional, from which the others start. The d⁰ molecules of Cr, Ru and Os were tested too, unless a doubt says otherwise, but are taken as open shells only where all four functionals prefer that by 8 kJ/mol or more, since exact exchange favours it. Other singlet molecules are restricted and untested. r²SCAN has no exact exchange, and usually puts barriers too low. Spin–orbit coupling is left out, but for the levels of free O, OH and halogen atoms, which are from separate first-order PBE0 runs in our DFT code.", "thermal_terms": "Ideal gases at 1 bar, of rigid rotors with unscaled harmonic vibrations, each in one conformer. The entropy of modes under about 100 cm⁻¹ is damped by Grimme's formula. All the methods share these terms.", "rates": "Transition-state theory from the free reactants over each saddle, with Eckart's tunnelling. That is in series with their meeting, as hard spheres 5 Å across, and with the products' parting, by detailed balance with such a meeting (or for a single product, with its falling apart at kT/h). They're forward rates, in the limit of high pressure, with any complex in a steady state. An error of 10 kJ/mol changes one eightfold at 300 °C. The shared entropies' error can be tenfold too, and isn't in the spread."}, "known_errors": ["Against measurements on small molecules, ωB97M-V missed three of our five marks. Its reaction enthalpies are off by 7 kJ/mol on average (8%) in 27 cases with no transition metal, which passed, and by 20 (24%) in 14 with one, which missed. Its 16 rates of abstraction are off threefold on average, which passed. Its 12 other rates are off twentyfold, and their changes between like cases by 106%, which missed. The worst are its only two of transition metals: Ti(NMe2)4 with NH3 is ten million times too slow, for no known reason, and Fe(CO)4 with H2, which changes spin, 20,000 times too fast. Its 20 activation energies are off by 7 kJ/mol (42%), which missed. In that order CCSD(T), which lacks that Ti case, is off by 6%, 16%, elevenfold, eightfold and 21%. Four more cases have no calculated rate. Nearly all the rates are of silanes and germanes, and none is of Mo, W, Ru, Rh or Ir, nor of an exchange between centres, a silylation, an addition to an oxo or a transfer of O.", "In 47 random cases with a rate, most of them small, a separate search from other random starts gave one over ten times higher in 1 (2%), by 300,000 times, and over ten times lower in 2.", "DFT refines only the potential's lowest saddle for a stage, unless that fails. "], "molecules": {"Rh(EtCp)(CO)": {"spin": "singlet", "other_spins_over_it_kJ_mol": {"triplet": {"ωB97M-V": 6.3, "PW6B95-D3(BJ)": 6.6, "PBE0-D3(BJ)": 3.0, "r²SCAN-D4": 2.0}}, "charges_e": ["Rh +0.21"], "dipole_D": 2.0, "symmetry_number": 1}, "H2O": {"spin": "singlet", "reacting_bonds": ["O–H 0.96 Å, order 1.00"], "dipole_D": 2.05, "symmetry_number": 2}, "RhH(EtCp)(OH)(CO)": {"spin": "singlet", "reacting_bonds": ["Rh–O 2.01 Å, order 0.80", "Rh–H 1.55 Å, order 0.86"], "charges_e": ["Rh +0.37"], "dipole_D": 3.21, "symmetry_number": 1}}, "the_parted_bond_in_the_product": "O–H 2.46 Å, order 0.00", "reaction_enthalpy_at_298_K_kJ_mol": {"ωB97M-V": -49.0, "PW6B95-D3(BJ)": -41.9, "PBE0-D3(BJ)": -47.5, "r²SCAN-D4": -76.5, "range": "34.6 kJ/mol, 64% of their mean size", "signs": "agree"}, "of_which_zero_point_kJ_mol": 6.2, "reaction_entropy_at_298_K_J_mol_K": -156.2, "ωB97M-V_reaction_free_energy_at_1_bar_kJ_mol": {"100 °C": 9.5, "200 °C": 25.4, "300 °C": 41.2, "400 °C": 56.9}, "paths": [{"whole_spin": "singlet", "tries": 312, "path": "The lowest found. A lower one may exist.", "stages": [{"saddle_between": "the reactants' complex and the product, by descents on the potential, whose saddle is like this one", "imaginary_mode_cm-1": "1157i", "enthalpy_over_the_free_reactants_at_298_K_kJ_mol": {"ωB97M-V": 17.8, "PW6B95-D3(BJ)": 19.5, "PBE0-D3(BJ)": 11.3, "r²SCAN-D4": -16.2, "range": "35.7 kJ/mol, 220% of their mean size", "signs": "differ"}, "of_which_zero_point_kJ_mol": 1.3, "entropy_at_298_K_J_mol_K": -158.5, "parting": ["O–H 1.46 Å, order 0.31"], "forming": ["Rh–O 2.09 Å, order 0.54", "Rh–H 1.57 Å, order 0.64"], "charge_on_the_first_reactants_atoms_e": 0.18, "structure_Å": "Rh 0.00 0.00 0.00; C 0.14 -3.83 -0.28; H -0.01 -3.19 -1.17; H 1.21 -4.08 -0.21; H -0.41 -4.76 -0.44; C -0.36 -3.12 0.98; H -0.23 -3.77 1.86; H -1.44 -2.92 0.88; C 0.33 -1.81 1.26; C 1.60 -1.37 0.79; H 2.26 -1.92 0.12; C 1.80 -0.04 1.25; H 2.67 0.58 1.07; C 0.72 0.28 2.17; H 0.61 1.22 2.72; C -0.18 -0.79 2.17; H -1.13 -0.85 2.70; C -0.02 1.67 -0.81; O -0.01 2.71 -1.30; O -1.59 -0.83 -1.07; H -0.20 -0.58 -1.45; H -2.09 -0.12 -1.50"}], "lowest_complexes_found": [{"what": "the reactants' complex", "enthalpy_over_the_free_reactants_at_298_K_kJ_mol": {"ωB97M-V": -71.5, "PW6B95-D3(BJ)": -65.2, "PBE0-D3(BJ)": -68.5, "r²SCAN-D4": -76.2, "range": "11.0 kJ/mol, 16% of their mean size", "signs": "agree"}, "entropy_at_298_K_J_mol_K": -141.1, "parting": ["O–H 0.97 Å, order 0.97"], "forming": ["Rh–O 2.23 Å, order 0.29", "Rh–H 2.68 Å, order 0.00"], "charge_on_the_first_reactants_atoms_e": -0.17}]}], "rates": {"°C": [100, 200, 300, 400], "log10_rate_constant_cm3_per_molecule_and_s": {"ωB97M-V": [-16.8, -16.3, -15.9, -15.6], "PW6B95-D3(BJ)": [-17.1, -16.5, -16.0, -15.7], "PBE0-D3(BJ)": [-15.9, -15.6, -15.3, -15.1], "r²SCAN-D4": [-12.4, -12.8, -12.9, -13.0], "range": [4.7, 3.7, 3.1, 2.7]}, "ωB97M-V_log10_chance_per_collision": [-7.6, -7.1, -6.7, -6.4], "ωB97M-V_limited_at_300_°C_by": "a saddle", "ωB97M-V_tunnelling_factor_at_the_highest_saddle": [2.4, 1.7, 1.5, 1.3]}, "doubts": ["A single product has to lose its energy in collisions, so at a reactor's low pressure the rate can be far lower, or the product may fall apart in another way."], "run_times": ["search over shapes, conformers and spins, with the learned potential OrbMol-v2, 3 runs (3 to 22 atoms): 13 to 247 s each on 4 vCPUs (AMD EPYC, Intel Xeon).", "ωB97X-D3(BJ) relaxations and vibrations, and single points in four functionals, in PySCF (19 atoms): 4,053 s on 16 vCPUs (AMD EPYC).", "ωB97X-D3(BJ) relaxations and vibrations, and single points in four functionals, in PySCF (3 atoms): 18 s on 4 vCPUs (AMD EPYC).", "ωB97X-D3(BJ) relaxations and vibrations, and single points in four functionals, in PySCF (22 atoms): 2,963 s on 8 vCPUs (AMD EPYC).", "search for a reaction's path, with the learned potential OrbMol-v2, 3 runs (22 atoms): 604 to 919 s each on 16 vCPUs (AMD EPYC, Intel Xeon).", "ωB97X-D3(BJ) saddle search and vibrations, and single points in four functionals, in PySCF (22 atoms): 2,315 s on 8 vCPUs (AMD EPYC).", "ωB97X-D3(BJ) relaxation of a complex, its vibrations, and single points in four functionals, in PySCF (22 atoms): 2,432 s on 8 vCPUs (AMD EPYC)."]}